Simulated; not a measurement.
{"formula": "Fr(O2)4", "space_group": "Immm", "property": "magnetic ground state among collinear orders", "method": {"name": "r²SCAN", "program": "dft", "known_error": "On insulators without a U in our tests, it told rightly whether a magnet has a net moment or is an antiferromagnet in 124 of 135, missed measured ordered moments by 0.4 μB on average, and gave an order to 9 of 22 that really have none."}, "notes": ["The moments are spins alone, and a site's is that within a sphere whose radius is about 0.4 of its atom's shortest bond.", "A label such as O2 counts that element's sites, in the structure's order.", "The values with spin–orbit coupling rest on a further run, with no atom moved and the spins started along c. All the others leave it out.", "Nearly all the compounds of Fr from which the hull is built are copies of like elements' compounds, so a missing competing phase is likelier than usual.", "Where the moments lie on non-metals, the gap in r²SCAN can be far narrower than a hybrid functional's."], "caution": "Some of these results are doubtful; see the notes after them.", "values": {"magnetic_order": "ferrimagnetic", "kind_of_order_is_decided_in_this_method": false, "net_moment_μB_per_formula_unit": 1.0, "magnetisation_T": 0.077, "site_moments_μB": {"O2": 0.52, "O1": -0.38}, "with_spin_orbit": {"sizes_of_spin_moments_μB": {"O": {"from": 0.38, "to": 0.52}}, "net_spin_moment_μB_per_formula_unit": 1.0}, "without_it_on_the_same_k_points": {"sizes_of_spin_moments_μB": {"O": {"from": 0.38, "to": 0.52}}, "net_spin_moment_μB_per_formula_unit": 1.0}, "list_of_orders": [{"order": "spins opposed in all of the O1–O2 pairs at 2.69 Å, none at 2.84 Å and half at 3.02 Å", "energy_meV_per_magnetic_atom": -21}, {"order": "spins opposed in all of the O1–O2 pairs at 2.69 Å, all at 2.84 Å and none at 3.02 Å", "energy_meV_per_magnetic_atom": -19.2}, {"order": "spins opposed in half of the O1–O2 pairs at 2.69 Å, half at 2.84 Å and none at 3.02 Å", "energy_meV_per_magnetic_atom": -15.0}, {"order": "spins opposed in half of the O1–O2 pairs at 2.69 Å, half at 2.84 Å and half at 3.02 Å", "energy_meV_per_magnetic_atom": -14.0}, {"order": "the ground state's order (spins opposed in all of the O1–O2 pairs at 2.69 Å, all at 2.84 Å and all at 3.02 Å)", "energy_meV_per_magnetic_atom": -9.0}, {"order": "parallel spins", "energy_meV_per_magnetic_atom": 0}]}, "structure": {"cell": {"a": 6.439, "b": 6.63, "c": 7.05}, "sites": [["Fr", "2a", 0, 0, 0], ["O", "8l", 0, 0.3108, 0.4117], ["O", "8m", 0.2559, 0, 0.4134]], "relaxed_in": "r²SCAN", "starting_structure": "a guess, made by putting other elements into another crystal's structure, with its cell estimated from like compounds, by learned potentials and a fit to DFT's volumes"}, "ground_state": {"method": "r²SCAN", "program": "dft", "energy_above_hull_meV_per_atom": 0}, "notes_on_the_results": {"notes": ["A second start reached a lower form with another magnetic state, so the kind of order isn't decided.", "By their coarse meshes of k-points, the list's energies can be several meV off.", "The crystal's relaxation began in space group C2 with 9 atoms in the primitive cell, and ended within 0.03 Å of the higher symmetry of space group Immm.", "Started from a learned potential's guess instead, DFT relaxes the crystal into another form, with space group Immm and 16.54 Å³ per atom, which is 4 meV per atom lower. That form is antiferromagnetic, with moments of up to 0.52 μB within atomic spheres.", "The magnetic order is undecided, since the lowest states are too close to rank with confidence. One of them has opposed spins and no net moment, and the values are for another. Spins are parallel out to 2.51 Å, and opposed in all of the O1–O2 pairs at 2.64 Å and in none of the O1–O1 pairs at 2.80 Å.", "This is the lowest state found from 28 collinear starts. The list's distances and energies, per O, are from rougher runs with fewer k-points, on one structure from earlier in the search, far from the final one. The lowest of them had no final run. Some spins of a parallel start turned over by themselves, so there is no relaxed parallel state to compare with. The gap depends on the order: in r²SCAN and on the same k-points, another state, with opposed spins and no net moment, has a gap that is 0.12 eV narrower. The list leaves out further states, from −12.1 up. In the list, the states at −19.2, −15.0, −14.0, −9.0 and 0 are metals.", "The state that parallel spins led to gains 28 meV per O in another structure, to which an opposed order led."]}}